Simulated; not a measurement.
{"formula": "CsAuSiSe3", "space_group": "C2/m", "property": "effective masses", "method": {"name": "r²SCAN+rVV10 without spin–orbit coupling or phonons, as the bare bands' conductivity masses, averaged over each edge's carriers at 300 K", "program": "The DFT code and BoltzTraP2 26.3.1", "known_error": "In our tests against HSE06 with spin–orbit coupling, r²SCAN's mean masses were 8% off for the electrons of 12 semiconductors and 13% off for the holes of nine, which were mostly too light."}, "notes": ["A carrier's mass is the harmonic mean over directions.", "The distance to the next band is the least at one k-point, among the states within 0.1 eV of the edge.", "Spin–orbit coupling on its heavy atoms can change the masses markedly.", "Coordinates of k are in the reciprocal axes of the conventional cell.", "The remaining notes are on the crystal's structure and ground state.", "The gap in r²SCAN+rVV10 is typically 20 to 30% too narrow, by our tests."], "values": {"electron_mass_mₑ": 0.49, "electron_masses_by_direction_mₑ": {"along b": 0.25, "at 3° from c": 0.58, "at 3° from the normal to the bc plane": 3.0}, "electron_density_of_states_mass_mₑ": 0.76, "effective_density_of_conduction_states_at_300_K_per_cm3": 1.7e+19, "conduction_bottom_at": "zone-boundary point k = (0, 0, 0.5)", "distance_to_the_next_conduction_band_eV": 0.19, "hole_mass_mₑ": 0.95, "hole_masses_by_direction_mₑ": {"along b": 0.71, "at 13° from a": 0.87, "at 13° from the normal to the ab plane": 1.7}, "hole_density_of_states_mass_mₑ": 0.97, "effective_density_of_valence_states_at_300_K_per_cm3": 2.4e+19, "valence_top_at": "Γ", "distance_to_the_next_valence_band_eV": 0.14}, "structure": {"cell": {"a": 13.386, "b": 7.52, "c": 7.963, "beta": 110.69}, "sites": [["Cs", "4i", 0.149, 0, 0.7533], ["Au", "4g", 0, 0.2506, 0], ["Si", "4i", 0.4318, 0, 0.616], ["Se", "4i", 0.3846, 0, 0.3054], ["Se", "8j", 0.1261, 0.2427, 0.3049]], "relaxed_in": "r²SCAN+rVV10", "starting_structure": "a guess, made by putting other elements into another crystal's structure, and relaxing or resizing it with learned potentials"}, "ground_state": {"method": "r²SCAN+rVV10", "program": "dft", "energy_above_hull_meV_per_atom": 8, "magnetic_order": "none"}, "run_times": {"this_property": ["r²SCAN+rVV10 single point with band energies, 6 runs (12 atoms, 3×3×3 k-mesh): from 12 s (bands at 46 k-points) to 75 s (bands at 320 k-points) on 16 vCPUs (Intel Xeon), summing to 3.2 min.", "BoltzTraP2, band interpolation and Boltzmann transport (12 atoms, 5 bands, 720 irreducible k-points): 20 s on 4 vCPUs (Intel Xeon).", "Together these used 53 vCPU-minutes."]}}